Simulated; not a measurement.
{"formula": "Li2RaSe2", "space_group": "I4/mmm", "property": "electric field gradients and quadrupole couplings", "method": {"name": "r²SCAN", "program": "dft", "known_error": "In our tests on 74 crystals, 83 quadrupole couplings of various elements lay typically 10% from the measured ones, and within 25% four times in five, though small ones can be far off."}, "notes": ["The gradients are for atoms at rest. Vzz is the tensor's principal value of largest size.", "We haven't compared a gradient at Ra with measurement, so the known error doesn't cover it.", "The values leave out spin–orbit coupling.", "The remaining notes are on the crystal's structure and ground state.", "Nearly all the compounds of Ra from which the hull is built are copies of like elements' compounds, so a missing competing phase is likelier than usual.", "The gap in r²SCAN is typically 20 to 30% too narrow, by our tests."], "structure": {"cell": {"a": 4.206, "c": 13.656}, "sites": [["Li", "4d", 0, 0.5, 0.25], ["Ra", "2a", 0, 0, 0], ["Se", "4e", 0, 0, 0.3594]], "relaxed_in": "r²SCAN", "starting_structure": "a guess, made by putting other elements into another crystal's structure, with its cell estimated from like compounds, by learned potentials and a fit to DFT's volumes"}, "values": {"sites": {"Li": {"Vzz_1e21_V_per_m2": 0.0}, "Ra": {"Vzz_1e21_V_per_m2": -2.68, "asymmetry": 0.0}, "Se": {"Vzz_1e21_V_per_m2": -1.11, "asymmetry": 0.0}}}, "ground_state": {"method": "r²SCAN", "program": "dft", "energy_above_hull_meV_per_atom": 10, "magnetic_order": "none"}, "notes_on_the_results": {"notes": ["At Li, Vzz is under 0.005 in size, and is counted as zero."]}, "run_times": {"this_property": ["r²SCAN single point with electric field gradients (5 atoms, 400 k-points): 11 s on 4 vCPUs (Intel Xeon)."]}}